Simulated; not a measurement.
{"formula": "Pt7InB2", "space_group": "C222", "property": "orbital make-up of the electronic states", "method": {"name": "r²SCAN, with Löwdin's projections of the states", "program": "our DFT code", "known_error": "In our tests on 61 crystals, our DFT code and VASP agreed within 0.05 eV on a centre and 1 point on a share nine times in ten, but another choice of orbitals often changes a share by 10 to 60% of itself, and typically moves a centre by 0.1 eV, or by 0.3 for an early metal's d and 0.7 for a metal's p."}, "notes": ["Our DFT code projects the states on free atoms' orbitals, made orthogonal by Löwdin's method, and our own script averages over energy, so counts and shares are approximate.", "A shell's centre is the mean energy of the middle 80% of its filled states, over all its element's atoms, and its marks are the means around their 10% and 90% points. Its count includes its share of the bonds, so a formally empty shell has one too.", "Energies are from the Fermi level, and states are counted down to −12 eV, or −17 for In 5s, In 5p and B 2p. A shell may have gaps between its marks, so its centre is a mean and needn't be a level. Weight in a distant band can pull a mark far out, and the centre too.", "Densities of states are of both spins, and are converged to about 5%, except beside narrow peaks and in dips. Those at the Fermi level are averaged over about 0.1 eV, so beside a steep edge they take in its tail.", "The rest of the states lies in shells that aren't named, such as most elements' outer s, or in no orbital, as between the atoms. Most metals' empty p shells aren't projected on, so their neighbours' counts and shares take in part of that weight.", "These states are calculated without spin–orbit coupling, which would split In 5p and Pt 5d."], "values": {"filled_shells": {"Pt 5d": {"electrons_per_atom": 8.9, "centre_eV": -3.44, "lower_mark_eV": -6.2, "upper_mark_eV": -1.1}, "In 5s": {"electrons_per_atom": 1.1, "centre_eV": -6.78, "lower_mark_eV": -8.8, "upper_mark_eV": -1.1}, "In 5p": {"electrons_per_atom": 2.1, "centre_eV": -4.64, "lower_mark_eV": -7.8, "upper_mark_eV": -1.4}, "B 2p": {"electrons_per_atom": 2.5, "centre_eV": -5.19, "lower_mark_eV": -7.5, "upper_mark_eV": -1.2}}, "states_at_the_fermi_level_per_eV_per_atom": 0.39, "mean_states_per_eV_per_atom_in_ranges_from_the_fermi_level": {"−1.5 to 0 eV": 0.78, "−0.3 to 0 eV": 0.42, "0 to 0.3 eV": 0.33, "0 to 1.5 eV": 0.24}, "shares_at_the_fermi_level_percent": {"Pt 5d": 71, "B 2p": 9, "In 5p": 4, "In 5s": 3, "the rest": 12}, "states_at_the_fermi_level_per_eV_per_atom_of_its_element": {"Pt 5d": 0.4, "In 5s": 0.13, "In 5p": 0.17, "B 2p": 0.18}}, "structure": {"cell": {"a": 3.951, "b": 18.624, "c": 3.921}, "sites": [["Pt", "2a", 0, 0, 0], ["Pt", "4g", 0, 0.3854, 0], ["Pt", "4h", 0, 0.1144, 0.5], ["Pt", "4k", 0.25, 0.25, 0.7419], ["In", "2c", 0.5, 0, 0.5], ["B", "4g", 0, 0.1649, 0]], "relaxed_in": "r²SCAN", "starting_structure": "a guess, made by putting other elements into another crystal's structure, and relaxing or resizing it with learned potentials"}, "ground_state": {"method": "r²SCAN", "program": "our DFT code", "energy_above_hull_meV_per_atom": 0, "magnetic_order": "none"}, "notes_on_the_results": {"notes": ["Within 1.5 eV of the Fermi level the density of states, per eV and atom and averaged over about 0.1 eV, is highest (1.18) at the lower end of that range. Within 1.5 eV of the Fermi level it is lowest (0.16) at +0.90 eV."]}, "run_times": {"this_property": ["Our DFT code, r²SCAN single point with density of states (10 atoms, 9×9×9 k-mesh, 17×17×17 k-mesh for the density of states): 97 s on 16 vCPUs (AMD EPYC)."]}}